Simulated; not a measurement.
{"title": "Diffusion of Au through Ta₂C, as an interstitial", "series": ["Au in conducting carbides, between the sites", "Guests in Ta₂C, between the sites"], "method": "Plane-wave PAW DFT in our DFT code, in a neutral periodic cell of the ideal crystal, of fixed size, at 0 K, with no zero-point energy or spin–orbit coupling. The learned potentials PET-MAD-S 1.6 and PET-OMat-S 1.0 proposed starting structures, and give none of the values. r²SCAN relaxed them with quicker settings: a 2×2×2 k-mesh, a smearing of 0.2 eV, coarser grids, larger cores for a host's late metals, and plane waves that fade out around 390 eV. r²SCAN's energies are single points at those structures, on a 6×6×6 mesh (interpolated from a coarser one) with that cutoff at 450 eV and a search for lower electronic and magnetic states, and are extrapolated from a smearing of 0.1 eV to none. PBEsol, RPBE and optB86b-vdW gave single points on the coarse mesh, with spin only where r²SCAN has moments and with those structures stretched to each one's own lattice, and take r²SCAN's correction for the mesh. Tantalum has 13 valence electrons.", "search": "As the barrier was high, each potential led a search of its own. In the one that is kept, the potential found 15 forms and tried 92 paths between them. Over both, r²SCAN made 51 relaxations, screened the saddles that could matter by single points, and made 30 climbing-image elastic bands, from bent starts. No saddle's vibrations were calculated. The search lets the guest push out a host atom that stays near, but adds no other defect to the ideal crystal. This is diffusion through the perfect lattice, while in a real film grain boundaries are often much faster.", "definitions": "The migration barrier is the highest saddle of the lowest path found on which the guest can travel without end, over the defect's lowest form. The highest saddle over the guest's own element is the solution energy plus the barrier. The guest comes from face-centred cubic Au. The host's formation energy takes its carbon from diamond. A relaxation volume is by how much the defect would swell the crystal at a fixed shape (which the bulk modulus also assumes), and directions are on the conventional cell's three axes.", "known_errors": "Interstitials' barriers in compounds haven't been checked against measurements. In tests, a final mesh 1.6 times as dense moved 9 barriers by 0.01 eV on average (0.4% of their size, and 0.03 eV at most), and 21 vacancies' formation energies by 0.03 eV on average (1.4% of their size, and 0.13 eV at most). Cells of twice the size moved 14 barriers by 0.09 eV on average (3.0% of their size, and 0.39 eV at most), and 12 vacancies' formation energies by 0.07 eV on average (2.3% of their size, and 0.29 eV at most). VASP in our DFT code's place moved 7 barriers by 0.01 eV on average (0.3% of their size, and 0.02 eV at most), and 4 vacancies' formation energies by 0.01 eV on average (0.3% of their size, and 0.02 eV at most). The search can miss a lower path or form. Of 53 routes that a test searched again, twice as hard and with other potentials, 4 ended with a saddle or a resting form over 0.1 eV lower, and 2 with one that much higher, by up to 23% of the barrier. ", "host": {"name": "Ta₂C", "structure": "anti-CdI₂ type", "space_group": "P-3m1 (164)", "r²SCAN lattice constants, Å": [3.11, 3.11, 4.942], "r²SCAN bulk modulus, GPa": 270, "supercell": "108 sites, at least 11.85 Å from their images", "formation energy, eV per atom": {"r²SCAN": -0.73, "PBEsol": -0.67, "RPBE": -0.66, "optB86b-vdW": -0.66}, "r²SCAN mean Bader charges, e": {"Ta": 1.0, "C": -2.01}, "r²SCAN chemical potentials, in eV from the pure elements'": {"Ta-rich": {"Ta": 0.0, "C": -2.19}, "C-rich": {"Ta": -1.1, "C": 0.0}}}, "values": {"migration barrier, eV": {"r²SCAN": 3.66, "PBEsol": 3.56, "RPBE": 3.41, "optB86b-vdW": 3.45}, "solution energy, eV": {"r²SCAN": 7.13, "PBEsol": 6.55, "RPBE": 6.74, "optB86b-vdW": 6.61}, "highest saddle over the guest's own element, eV": {"r²SCAN": 10.79, "PBEsol": 10.11, "RPBE": 10.15, "optB86b-vdW": 10.06}, "directions": "That barrier is for travel within the (0 0 1) plane or any equivalent.", "migration barrier in all three dimensions (an upper bound), eV": {"r²SCAN": 4.7, "PBEsol": 4.92, "RPBE": 4.49, "optB86b-vdW": 4.65}, "agreement": "r²SCAN, PBEsol, RPBE and optB86b-vdW put the migration barrier from 3.41 to 3.66 eV, a spread of 7% of r²SCAN's value."}, "rates": {"about": "Each is log₁₀ of a rate in s⁻¹, as ν exp(−E/kT) with that functional's energy. ν is 16 THz, the frequency in a sine-shaped well of the limiting hop's r²SCAN height, length and mass. That leaves out the entropy and the number of equivalent hops, which can add two or more decades, and an error of 0.1 eV is 0.75 decades at 400 °C.", "one interstitial's passages over the highest saddle": {"100 °C": {"r²SCAN": -36.2, "PBEsol": -34.9, "RPBE": -32.8, "optB86b-vdW": -33.4}, "400 °C": {"r²SCAN": -14.2, "PBEsol": -13.5, "RPBE": -12.3, "optB86b-vdW": -12.6}, "800 °C": {"r²SCAN": -4.0, "PBEsol": -3.5, "RPBE": -2.8, "optB86b-vdW": -3.0}}}, "the lowest form, in r²SCAN": {"form": "The guest lies off the sites, 1.35 Å from the nearest. Empty or shared site: C (1.4 Å from the guest). An atom of C (3.7 Å from the guest) lies off the sites, 2.14 Å from an atom of Ta.", "guest's nearest atoms' distances, Å": {"Ta": [2.37, 2.37, 2.37, 2.96, 2.96, 2.96]}, "guest's Bader charge, e": -1.74, "guest's Bader volume, Å³": 21.2, "guest's moment, μB": 0.0, "relaxation volume, Å³": 22.6, "atoms around the guest (x y z from it, Å)": "Ta -2.05 -1.18 -0.01; Ta 0.00 2.37 -0.01; Ta 2.05 -1.18 -0.01; Ta -1.55 0.90 2.35; Ta 1.55 0.90 2.35; Ta 0.00 -1.79 2.35; Ta -1.57 0.90 -2.52; Ta 0.00 -1.81 -2.52; Ta 1.57 0.90 -2.52; C -1.60 2.77 -1.35; C -1.60 -2.77 -1.35; C -3.20 0.00 -1.35; C 1.60 2.77 -1.35; C 3.20 0.00 -1.35; C 1.60 -2.77 -1.35"}, "the highest saddle, in r²SCAN": {"on a hop in which": "an atom of C moves 2.35 Å", "guest's nearest atoms' distances, Å": {"Ta": [2.39, 2.4, 2.42, 2.83, 2.85, 3.0, 3.08]}, "guest's Bader charge, e": -1.72, "guest's Bader volume, Å³": 21.5, "guest's moment, μB": 0.0, "relaxation volume, Å³": 26.1, "atoms around the guest (x y z from it, Å)": "Ta 1.95 -1.38 -0.11; Ta -0.45 2.32 -0.40; Ta -2.00 -1.35 -0.13; Ta 1.54 0.70 2.27; Ta -1.60 0.71 2.25; Ta -0.04 -1.98 2.25; Ta 1.48 0.74 -2.60; Ta -1.81 0.41 -2.72; Ta -0.04 -2.00 -2.62; C 1.49 2.60 -1.44; Ta 3.01 1.63 -0.20; C 3.11 -0.18 -1.45"}, "path": {"about": "Energies here are r²SCAN's with the quicker settings, over form A, which is the lowest with the final ones. These hops can be repeated without end, and each round advances the guest by 2.69 Å along [1 2 0] on average.", "forms": {"A": {"energy, eV": 0.0, "form": "The guest lies off the sites, 1.35 Å from the nearest. Empty or shared site: C (1.4 Å from the guest). An atom of C (3.7 Å from the guest) lies off the sites, 2.14 Å from an atom of Ta."}, "B": {"energy, eV": 1.6, "form": "The guest is on a site of C, 0.59 Å from its centre. Empty or shared site: C (2.5 Å from the guest). An atom of C (2.6 Å from the guest) lies off the sites, 2.17 Å from an atom of Ta. An atom of C (3.6 Å from the guest) lies off the sites, 2.1 Å from an atom of Ta."}, "C": {"energy, eV": 0.74, "form": "The guest lies off the sites, 1.42 Å from the nearest. Empty or shared sites: C (1.4 Å from the guest), Ta (1.7 Å from the guest), C (3.3 Å from the guest). An atom of Ta (2.4 Å from the guest) lies off the sites, 2.27 Å from an atom of C. An atom of C (3.7 Å from the guest) lies off the sites, 2.13 Å from an atom of Ta. An atom of C (4.8 Å from the guest) lies off the sites, 2.13 Å from an atom of Ta."}}, "hops": [{"from": "B", "to": "C", "in which": "the guest moves 1.37 Å", "top, eV": 1.83}, {"from": "C", "to": "A", "in which": "an atom of C moves 2.35 Å", "top, eV": 3.61}, {"from": "A", "to": "C", "in which": "an atom of C moves 2.35 Å", "top, eV": 3.61}, {"from": "C", "to": "B", "in which": "the guest moves 1.37 Å", "top, eV": 1.83}, {"from": "B", "to": "B", "in which": "the guest moves 1.96 Å", "top, eV": 2.38}]}, "run_times": ["r²SCAN relaxation of the perfect supercell, in our DFT code (108 atoms): 64 s on 16 vCPUs (AMD EPYC).", "r²SCAN single points at the full cutoff, on the fine mesh with a search for lower electronic states, and on the coarse mesh, in our DFT code, 6 runs (108 to 109 atoms): 654 to 1,322 s each on 16 vCPUs (AMD EPYC, AMD EPYC 9755, Intel Xeon 6975P-C).", "single points in PBEsol, RPBE, optB86b-vdW, in our DFT code, 2 runs (108 to 109 atoms): 95 to 831 s each on 8 vCPUs (AMD EPYC, AMD EPYC 9755).", "relaxations of a reference crystal or molecule in each functional, in our DFT code, 8 runs (1 to 8 atoms): 5 to 25 s each on 8 vCPUs (AMD EPYC, Intel Xeon).", "a search for forms and paths with the learned potential PET-OMat-S 1.0, which only proposes structures, 2 runs (109 atoms): 1,034 to 1,449 s each on 8 vCPUs (AMD EPYC, Intel Xeon).", "a stretch of the search for the lowest path, which is many r²SCAN relaxations and elastic bands, in our DFT code, 8 runs (109 atoms): 3 to 2,958 s each on 16 vCPUs (AMD EPYC, Intel Xeon).", "a search for forms and paths with the learned potential PET-MAD-S 1.6, which only proposes structures (109 atoms): 3,705 s on 8 vCPUs (AMD EPYC)."]}